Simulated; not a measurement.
{"material": "Imm2 Cu₂GeTe₃(010) on R-3m AgScO₂(01-12)", "family": "metals on semiconductors and insulators", "design": {"substrate": "AgScO2", "film": "Cu2GeTe3", "fit": 1}, "method": "One abrupt interface between two stoichiometric slabs in vacuum, at 0 K, with the film strained to the substrate. Each crystal was relaxed beforehand in r²SCAN+rVV10 in VASP. The learned potential PET-MAD ranked its faces and endings, and with D3 chose the arrangement, and but for a ferromagnet set the film's thinning and inner displacements and each slab's far face, which DFT holds as they are. r²SCAN+rVV10 in our DFT code (PAW, 480 eV, dipole correction) relaxed up to 6 Å on each side of the interface, and the same atoms of each slab alone, for up to three pairs of endings. The values are those of the pair with the highest work of separation less what its two cuts cost in the potential. Band edges are those of the unstrained bulk crystals in HSE06, plus any spin–orbit shift from r²SCAN in VASP, lined up by the atoms' potentials in each slab's middle, and followed to the interface along any field there.", "check_against_measurements": {"summary": "The barriers were compared with published measurements on 249 pairs, whatever face was measured and with a pair's two barriers related by its measured gap, and were 0.45 eV off for electrons and 0.53 for holes (root mean square), with the largest misses on wide gaps. Their differences between two substrates under one metal beat predicting none, though for electrons only narrowly without the gaps of over 5 eV, but those between two metals on one substrate didn't: they were 0.44 eV off against 0.38, though 70% of those measured at 0.2 eV or more had the right sign. The works were compared with those of 62 pairs, mostly from liquid drops on ceramics or glass and then raised by 28% (the median by which the solid metals' calculated surface energies exceed their liquids' measured surface tensions), and were 0.76 J/m² too high on average, most of all on nitrides, SiC and diamond, and their differences were worse than predicting none (1.04 against 0.54 J/m²). The dipole is unchecked. Where two metals' barriers were calculated to differ by 0.65 eV or more, the measured difference was typically a third of that, so a ranking of metals is the calculation's, and may not hold in real contacts. The 25 electron barriers that were calculated at 0.6 eV or less, with 1.5 eV or more for holes, were 0.5 eV too low on average. About a fifth of the library was added after this comparison: most of its magnets, ordered alloys and semimetals, every crystal of over 24 atoms, and those with Pr, Nd or a noble gas. Eleven electron barriers with those metals, seven of them Cr's, were then 0.77 eV off, or 0.43 without Cr on BN, which was 2.2 eV too low. Three more were stopped unfinished.", "properties": {"electron barrier": {"bar": "missed, with an error in a change of substrate of 0.63 eV, against a bar of 0.40 and 1.31 for predicting no change", "least_change_taken_as_resolved": "0.65 eV"}, "hole barrier": {"bar": "missed, with an error in a change of substrate of 0.80 eV, against a bar of 0.40 and 1.71 for predicting no change", "least_change_taken_as_resolved": "0.8 eV"}}, "failed": {"a barrier's change between two metals on one substrate": "an error of 0.44 eV, against a bar of 0.40 and 0.38 for predicting no change", "work of separation": "an error in a change of 1.04 J/m², against a bar of 0.45 and 0.54 for predicting no change"}}, "known_limit": "Against measurements of liquid metals on crystals with a gap, this method's works of separation did worse than predicting no change. They are those of ideal, clean faces, and can be many times the measured ones, above all on diamond, SiC and nitrides. Our DFT code often warns that a k-mesh, which is shifted off Γ, lacks the crystal's symmetry. For 107 bulk crystals with that warning, the HSE06 gaps were within 0.1 eV of VASP's. Its effect on the slabs is untested.", "warnings": ["Nothing tests whether the two crystals would react, or whether this interface could be grown. Other faces, endings or oxygen contents can give very different values."], "substrate": {"formula": "AgScO2", "space_group": "R-3m", "lattice_lengths_A": [3.199, 3.199, 18.572], "face": "(01-12)", "cells_in_the_ending": 1, "outer_planes_before_relaxing": "O, AgSc at 0.6 Å, O at 1.2 Å, O at 2.7 Å", "hse06_gap_eV": 3.52, "spin_orbit_coupling_included": true, "bare_ionisation_energy_eV": 6.1, "bare_electron_affinity_eV": 2.58}, "film": {"formula": "Cu2GeTe3", "space_group": "Imm2", "lattice_lengths_A": [4.28, 12.592, 5.886], "face": "(010)", "cells_in_the_ending": 1, "outer_planes_before_relaxing": "CuTe, GeTe at 2.2 Å", "bare_work_function_eV": 4.71}, "fit": "5 cells of Cu₂GeTe₃(010) on 6 of AgScO₂(01-12), with [10-1] along [20-2-1], in 124.0 Å² and 228 atoms; the film is strained by +1.1% and −2.6% in the plane and +0.9% along its normal", "values": {"electron_barrier_eV": 1.64, "hole_barrier_eV": 1.88, "work_of_separation_J_per_m2": 0.42, "shortest_distance_across_A": 2.03, "interface_dipole_eV": 0.49}, "standard_errors": {}, "definitions": {"electron_barrier_eV": "The substrate's conduction edge less the Fermi level.", "hole_barrier_eV": "The Fermi level less the substrate's valence edge.", "work_of_separation_J_per_m2": "The energy to part the interface into two relaxed slabs, with the film still strained.", "shortest_distance_across_A": "The shortest distance between an atom of the substrate and one of the film.", "interface_dipole_eV": "How far joining raises the film's levels against the substrate's, from where a common vacuum level puts them."}, "search": ["the learned potential PET-MAD, with D3's dispersion, relaxed 32 placings, and has a work of separation of 0.49 J/m² for this one", "AgScO₂ ends, before relaxing and in one cell of its face, in O, AgSc at 0.6 Å, O at 1.2 Å, O at 2.7 Å", "Cu₂GeTe₃ ends, before relaxing and in one cell of its face, in CuTe, GeTe at 2.2 Å"], "other_endings": [], "bonding": "shortest distance across 2.03 Å (Cu–O, the film's atom first); contacts within 1.17 times their covalent radii and 0.7 Å of both atoms' shortest: Cu–O 1.6 per nm² at 2.03 Å, Te–Ag 2.4 per nm² at 3.16–3.29 Å, Te–Sc 2.4 per nm² at 3.27–3.38 Å, Cu–Sc 0.8 per nm² at 3.46 Å", "structure": {"cell_A": [[3.199, 6.46, 0.0], [-15.997, 6.46, 0.0], [0.0, 0.0, 43.2]], "symbols": "O Ag Sc O O Ag Sc O O Ag Sc O O Ag Sc O O Ag Sc O O Ag Sc O O Ag Sc O O Ag Sc O O Ag Sc O O Ag Sc O O Ag Sc O O Ag Sc O O Ag Sc O O Ag Sc O O Ag Sc O O Ag Sc O O Ag Sc O O Ag Sc O O Ag Sc O O Ag Sc O O Ag Sc O O Ag Sc O O Ag Sc O O Ag Sc O O Ag Sc O O Ag Sc O O Ag Sc O O Ag Sc O O Ag Sc O O Ag Sc O O Ag Sc O O Ag Sc O O Ag Sc O O Ag Sc O O Ag Sc O O Ag Sc O O Ag Sc O O Ag Sc O O Ag Sc O O Ag Sc O O Ag Sc O O Ag Sc O Te Cu Ge Te Cu Te Te Cu Ge Te Cu Te Te Cu Ge Te Cu Te Te Cu Ge Te Cu Te Te Cu Ge Te Cu Te Te Cu Ge Te Cu Te Te Cu Ge Te Cu Te Te Cu Ge Te Cu Te Te Cu Ge Te Cu Te Te Cu Ge Te Cu Te", "substrate_atoms": 168, "positions_from_the_learned_potential_A": [[-9.6, 10.08, 6.6], [-9.6, 8.11, 7.18], [-11.2, 11.14, 7.19], [-12.8, 6.08, 7.62], [-11.2, 10.93, 9.2], [-11.2, 8.95, 9.78], [-12.8, 5.76, 9.71], [-11.2, 6.96, 10.32], [-12.8, 5.27, 11.78], [-9.6, 9.75, 12.37], [-11.2, 6.52, 12.37], [-9.6, 7.77, 12.96], [-14.4, 6.06, 14.43], [-11.2, 10.54, 15.02], [-9.6, 7.31, 15.02], [-11.2, 8.56, 15.61], [-12.8, 6.86, 17.09], [-9.6, 11.34, 17.68], [-11.2, 8.11, 17.68], [-9.6, 9.36, 18.27], [-11.19, 7.66, 19.74], [-11.21, 12.14, 20.26], [-9.6, 8.89, 20.33], [-11.21, 10.16, 20.84], [-12.8, 8.57, 22.42], [-12.77, 6.55, 22.84], [-11.21, 9.92, 22.84], [-9.57, 11.01, 23.25], [-6.4, 10.08, 6.6], [-6.4, 8.11, 7.18], [-11.2, 4.68, 7.19], [-9.6, 6.08, 7.62], [-8.0, 10.93, 9.2], [-8.0, 8.95, 9.78], [-9.6, 5.76, 9.71], [-8.0, 6.96, 10.32], [-9.6, 5.27, 11.78], [-6.4, 9.75, 12.37], [-8.0, 6.52, 12.37], [-6.4, 7.77, 12.96], [-11.2, 6.06, 14.43], [-8.0, 10.54, 15.02], [-6.4, 7.31, 15.02], [-8.0, 8.56, 15.61], [-9.6, 6.86, 17.09], [-9.6, 4.88, 17.68], [-8.0, 8.11, 17.68], [-6.4, 9.36, 18.27], [-8.0, 7.67, 19.74], [-11.2, 5.67, 20.3], [-6.41, 8.9, 20.32], [-7.98, 10.15, 20.91], [-9.62, 8.5, 22.4], [-9.65, 6.46, 22.87], [-8.02, 9.83, 22.96], [-9.58, 4.5, 23.73], [-6.4, 3.62, 6.6], [-3.2, 8.11, 7.18], [-8.0, 4.68, 7.19], [-6.4, 6.08, 7.62], [-8.0, 4.47, 9.2], [-4.8, 8.95, 9.78], [-6.4, 5.76, 9.71], [-4.8, 6.96, 10.32], [-6.4, 5.27, 11.78], [-6.4, 3.29, 12.37], [-4.8, 6.52, 12.37], [-3.2, 7.77, 12.96], [-8.0, 6.06, 14.43], [-8.0, 4.08, 15.02], [-3.2, 7.31, 15.02], [-4.8, 8.56, 15.61], [-6.4, 6.86, 17.09], [-6.4, 4.88, 17.68], [-4.8, 8.11, 17.68], [-6.4, 2.9, 18.27], [-4.79, 7.67, 19.75], [-8.01, 5.68, 20.26], [-3.2, 8.89, 20.33], [-8.01, 3.7, 20.86], [-6.38, 8.58, 22.41], [-6.4, 6.57, 22.76], [-8.01, 3.42, 22.85], [-6.41, 4.59, 23.16], [-3.2, 3.62, 6.6], [-3.2, 1.65, 7.18], [-4.8, 4.68, 7.19], [-3.2, 6.08, 7.62], [-4.8, 4.47, 9.2], [-4.8, 2.49, 9.78], [-3.2, 5.76, 9.71], [-1.6, 6.96, 10.32], [-3.2, 5.27, 11.78], [-3.2, 3.29, 12.37], [-1.6, 6.52, 12.37], [-3.2, 1.31, 12.96], [-4.8, 6.06, 14.43], [-4.8, 4.08, 15.02], [-0.0, 7.31, 15.02], [-4.8, 2.1, 15.61], [-3.2, 6.86, 17.09], [-3.2, 4.88, 17.68], [-1.6, 8.11, 17.68], [-3.2, 2.9, 18.27], [-1.61, 7.69, 19.74], [-4.79, 5.68, 20.3], [-3.2, 2.44, 20.31], [-4.79, 3.7, 20.91], [-3.22, 8.51, 22.46], [-3.26, 6.46, 22.98], [-4.8, 3.37, 22.93], [-3.18, 4.45, 23.76], [-12.8, 10.08, 6.6], [-12.8, 8.11, 7.18], [1.6, 4.68, 7.19], [-12.8, 12.54, 7.62], [1.6, 4.47, 9.2], [-14.4, 8.95, 9.78], [-12.8, 12.22, 9.71], [-14.4, 6.96, 10.32], [-12.8, 11.73, 11.78], [-12.8, 9.75, 12.37], [-14.4, 6.52, 12.37], [-12.8, 7.77, 12.96], [1.6, 6.06, 14.43], [1.6, 4.08, 15.02], [-12.8, 7.31, 15.02], [-14.4, 8.56, 15.61], [0.0, 0.4, 17.09], [-12.8, 11.34, 17.68], [-14.4, 8.11, 17.68], [-12.8, 9.36, 18.27], [-14.41, 7.67, 19.74], [1.6, 5.68, 20.28], [-12.8, 8.88, 20.33], [1.61, 3.69, 20.87], [-0.02, 2.1, 22.44], [-0.01, 0.1, 23.0], [1.61, 3.49, 22.92], [-12.78, 11.02, 23.48], [-0.0, 3.62, 6.6], [-0.0, 1.65, 7.18], [-1.6, 4.68, 7.19], [0.0, 6.08, 7.62], [-1.6, 4.47, 9.2], [-1.6, 2.49, 9.78], [-0.0, 5.76, 9.71], [1.6, 6.96, 10.32], [-0.0, 5.27, 11.78], [-0.0, 3.29, 12.37], [1.6, 6.52, 12.37], [-0.0, 1.31, 12.96], [-1.6, 6.06, 14.43], [-1.6, 4.08, 15.02], [-0.0, 0.85, 15.02], [-1.6, 2.1, 15.61], [0.0, 6.86, 17.09], [-0.0, 4.88, 17.68], [-1.6, 1.65, 17.68], [-0.0, 2.9, 18.27], [-1.6, 1.22, 19.74], [-1.6, 5.7, 20.26], [0.01, 2.43, 20.33], [-1.61, 3.72, 20.83], [-3.18, 2.16, 22.38], [0.01, 6.62, 22.82], [-1.57, 3.47, 22.83], [-0.01, 4.65, 23.18], [-5.16, 7.69, 36.6], [-5.17, 5.27, 35.93], [-4.1, 8.22, 34.32], [-6.82, 4.42, 34.26], [-5.55, 5.07, 32.16], [-5.32, 7.6, 32.11], [-6.98, 4.39, 30.22], [-3.96, 8.32, 30.07], [-5.68, 5.0, 28.1], [-5.16, 7.68, 27.91], [-3.5, 8.59, 26.21], [-1.63, 7.02, 25.61], [-3.24, 3.81, 36.6], [-3.25, 1.39, 35.93], [-2.18, 4.35, 34.32], [-1.7, 7.0, 34.26], [-0.43, 7.66, 32.16], [-3.4, 3.72, 32.11], [-1.81, 6.98, 30.1], [-2.03, 4.44, 30.06], [-0.58, 7.64, 27.9], [-3.25, 3.85, 27.9], [-2.42, 4.54, 25.62], [0.04, 3.1, 25.79], [-12.19, 8.98, 36.6], [-12.21, 6.56, 35.93], [-11.13, 9.52, 34.32], [-13.86, 5.71, 34.26], [-12.58, 6.36, 32.16], [-12.36, 8.89, 32.11], [-13.93, 5.64, 30.14], [-10.98, 9.57, 30.05], [-12.66, 6.27, 27.97], [-12.27, 8.94, 27.94], [-10.59, 9.71, 26.23], [-8.78, 8.1, 25.6], [1.88, 6.4, 36.6], [1.87, 3.98, 35.93], [-0.26, 0.47, 34.32], [0.22, 3.13, 34.26], [1.49, 3.78, 32.16], [1.72, 6.31, 32.11], [0.09, 3.04, 30.17], [-0.11, 0.5, 30.05], [1.29, 3.67, 27.98], [1.78, 6.32, 27.96], [0.18, 0.66, 26.23], [-13.83, 5.72, 25.77], [-10.27, 5.1, 36.6], [-7.09, 9.15, 35.93], [-9.21, 5.64, 34.32], [-8.74, 8.3, 34.26], [-7.47, 8.95, 32.16], [-10.44, 5.01, 32.11], [-8.82, 8.23, 30.07], [-9.14, 5.7, 29.97], [-7.6, 8.84, 27.84], [-10.26, 5.03, 27.75], [-9.05, 5.42, 25.49], [-6.6, 4.58, 25.75]], "relaxed_positions_A": [[-9.6, 10.08, 6.6], [-9.6, 8.11, 7.18], [-11.2, 11.14, 7.19], [-12.8, 6.08, 7.62], [-11.2, 10.93, 9.2], [-11.2, 8.95, 9.78], [-12.8, 5.76, 9.71], [-11.2, 6.96, 10.32], [-12.8, 5.27, 11.78], [-9.6, 9.75, 12.37], [-11.2, 6.52, 12.37], [-9.6, 7.77, 12.96], [-14.4, 6.06, 14.43], [-11.2, 10.54, 15.02], [-9.6, 7.31, 15.02], [-11.2, 8.56, 15.61], [-12.8, 6.86, 17.09], [-9.6, 11.34, 17.68], [-11.2, 8.11, 17.68], [-9.6, 9.36, 18.27], [-11.19, 7.64, 19.73], [-11.21, 12.13, 20.29], [-9.6, 8.88, 20.33], [-11.21, 10.14, 20.84], [-12.8, 8.55, 22.42], [-12.78, 6.53, 22.82], [-11.21, 9.89, 22.85], [-9.57, 10.99, 23.23], [-6.4, 10.08, 6.6], [-6.4, 8.11, 7.18], [-11.2, 4.68, 7.19], [-9.6, 6.08, 7.62], [-8.0, 10.93, 9.2], [-8.0, 8.95, 9.78], [-9.6, 5.76, 9.71], [-8.0, 6.96, 10.32], [-9.6, 5.27, 11.78], [-6.4, 9.75, 12.37], [-8.0, 6.52, 12.37], [-6.4, 7.77, 12.96], [-11.2, 6.06, 14.43], [-8.0, 10.54, 15.02], [-6.4, 7.31, 15.02], [-8.0, 8.56, 15.61], [-9.6, 6.86, 17.09], [-9.6, 4.88, 17.68], [-8.0, 8.11, 17.68], [-6.4, 9.36, 18.27], [-8.0, 7.66, 19.73], [-11.2, 5.66, 20.31], [-6.41, 8.88, 20.32], [-7.98, 10.14, 20.91], [-9.62, 8.48, 22.4], [-9.65, 6.46, 22.9], [-8.02, 9.82, 22.96], [-9.58, 4.49, 23.7], [-6.4, 3.62, 6.6], [-3.2, 8.11, 7.18], [-8.0, 4.68, 7.19], [-6.4, 6.08, 7.62], [-8.0, 4.47, 9.2], [-4.8, 8.95, 9.78], [-6.4, 5.76, 9.71], [-4.8, 6.96, 10.32], [-6.4, 5.27, 11.78], [-6.4, 3.29, 12.37], [-4.8, 6.52, 12.37], [-3.2, 7.77, 12.96], [-8.0, 6.06, 14.43], [-8.0, 4.08, 15.02], [-3.2, 7.31, 15.02], [-4.8, 8.56, 15.61], [-6.4, 6.86, 17.09], [-6.4, 4.88, 17.68], [-4.8, 8.11, 17.68], [-6.4, 2.9, 18.27], [-4.79, 7.66, 19.74], [-8.01, 5.67, 20.28], [-3.19, 8.88, 20.34], [-8.01, 3.69, 20.85], [-6.37, 8.57, 22.41], [-6.38, 6.56, 22.76], [-8.0, 3.41, 22.85], [-6.4, 4.57, 23.11], [-3.2, 3.62, 6.6], [-3.2, 1.65, 7.18], [-4.8, 4.68, 7.19], [-3.2, 6.08, 7.62], [-4.8, 4.47, 9.2], [-4.8, 2.49, 9.78], [-3.2, 5.76, 9.71], [-1.6, 6.96, 10.32], [-3.2, 5.27, 11.78], [-3.2, 3.29, 12.37], [-1.6, 6.52, 12.37], [-3.2, 1.31, 12.96], [-4.8, 6.06, 14.43], [-4.8, 4.08, 15.02], [0.0, 7.31, 15.02], [-4.8, 2.1, 15.61], [-3.2, 6.86, 17.09], [-3.2, 4.88, 17.68], [-1.6, 8.11, 17.68], [-3.2, 2.9, 18.27], [-1.61, 7.67, 19.74], [-4.78, 5.67, 20.31], [-3.19, 2.42, 20.32], [-4.79, 3.69, 20.91], [-3.21, 8.49, 22.46], [-3.25, 6.44, 23.0], [-4.79, 3.37, 22.93], [-3.16, 4.44, 23.75], [-12.8, 10.08, 6.6], [-12.8, 8.11, 7.18], [1.6, 4.68, 7.19], [-12.8, 12.54, 7.62], [1.6, 4.47, 9.2], [-14.4, 8.95, 9.78], [-12.8, 12.22, 9.71], [-14.4, 6.96, 10.32], [-12.8, 11.73, 11.78], [-12.8, 9.75, 12.37], [-14.4, 6.52, 12.37], [-12.8, 7.77, 12.96], [1.6, 6.06, 14.43], [1.6, 4.08, 15.02], [-12.8, 7.31, 15.02], [-14.4, 8.56, 15.61], [0.0, 0.4, 17.09], [-12.8, 11.34, 17.68], [-14.4, 8.11, 17.68], [-12.8, 9.36, 18.27], [-14.4, 7.65, 19.73], [1.61, 5.67, 20.29], [-12.8, 8.86, 20.34], [1.62, 3.68, 20.86], [-0.02, 2.07, 22.43], [-0.01, 0.07, 22.98], [1.61, 3.47, 22.91], [-12.77, 10.99, 23.48], [-0.0, 3.62, 6.6], [-0.0, 1.65, 7.18], [-1.6, 4.68, 7.19], [0.0, 6.08, 7.62], [-1.6, 4.47, 9.2], [-1.6, 2.49, 9.78], [-0.0, 5.76, 9.71], [1.6, 6.96, 10.32], [0.0, 5.27, 11.78], [0.0, 3.29, 12.37], [1.6, 6.52, 12.37], [0.0, 1.31, 12.96], [-1.6, 6.06, 14.43], [-1.6, 4.08, 15.02], [0.0, 0.85, 15.02], [-1.6, 2.1, 15.61], [0.0, 6.86, 17.09], [0.0, 4.88, 17.68], [-1.6, 1.65, 17.68], [0.0, 2.9, 18.27], [-1.59, 1.2, 19.73], [-1.6, 5.69, 20.28], [0.01, 2.42, 20.33], [-1.61, 3.7, 20.82], [-3.18, 2.14, 22.38], [0.02, 6.6, 22.78], [-1.57, 3.44, 22.83], [-0.01, 4.63, 23.14], [-5.17, 7.68, 36.59], [-5.18, 5.27, 35.92], [-4.11, 8.22, 34.31], [-6.83, 4.42, 34.25], [-5.56, 5.07, 32.14], [-5.33, 7.59, 32.09], [-6.98, 4.36, 30.23], [-3.96, 8.3, 30.05], [-5.67, 5.02, 28.13], [-5.18, 7.69, 27.91], [-3.52, 8.54, 26.22], [-1.62, 7.02, 25.64], [-3.25, 3.81, 36.59], [-3.26, 1.39, 35.92], [-2.19, 4.34, 34.31], [-1.71, 7.0, 34.25], [-0.44, 7.65, 32.14], [-3.41, 3.72, 32.09], [-1.82, 6.96, 30.12], [-2.04, 4.42, 30.05], [-0.58, 7.66, 27.94], [-3.25, 3.88, 27.88], [-2.31, 4.51, 25.59], [-0.0, 3.06, 25.8], [-12.21, 8.98, 36.59], [-12.22, 6.56, 35.92], [-11.15, 9.51, 34.31], [-13.87, 5.71, 34.25], [-12.6, 6.36, 32.14], [-12.37, 8.89, 32.09], [-13.96, 5.64, 30.15], [-11.0, 9.57, 30.04], [-12.66, 6.29, 27.99], [-12.29, 8.97, 27.94], [-10.6, 9.73, 26.25], [-8.8, 8.1, 25.62], [1.87, 6.39, 36.59], [1.86, 3.97, 35.92], [-0.27, 0.47, 34.31], [0.21, 3.12, 34.25], [1.48, 3.78, 32.14], [1.7, 6.3, 32.09], [0.07, 3.02, 30.18], [-0.12, 0.5, 30.04], [1.26, 3.67, 27.98], [1.77, 6.32, 27.95], [0.15, 0.62, 26.2], [-13.82, 5.73, 25.79], [-10.29, 5.1, 36.59], [-7.1, 9.14, 35.92], [-9.23, 5.64, 34.31], [-8.75, 8.29, 34.25], [-7.48, 8.94, 32.14], [-10.45, 5.01, 32.09], [-8.85, 8.22, 30.08], [-9.13, 5.69, 29.97], [-7.63, 8.85, 27.86], [-10.25, 5.04, 27.76], [-9.1, 5.36, 25.47], [-6.65, 4.55, 25.83]], "largest_force_eV_per_A": 0.071}, "run_times": ["structure search with the learned potential PET-MAD and D3 (228 atoms): 320 s on 16 vCPUs (AMD EPYC).", "r²SCAN+rVV10 potentials and edges of a bulk crystal in our DFT code (4 atoms): 5 s on 16 vCPUs (AMD EPYC).", "HSE06 band edges of a bulk crystal in our DFT code (4 atoms): 9 s on 16 vCPUs (AMD EPYC).", "r²SCAN+rVV10 relaxation of a slab in our DFT code, 3 runs (60 to 228 atoms): 77 to 1,095 s each on 16 vCPUs (AMD EPYC).", "r²SCAN+rVV10 single point of a slab in our DFT code (228 atoms): 434 s on 60 vCPUs (AMD EPYC).", "r²SCAN+rVV10 single point of a slab in our DFT code, 2 runs (60 to 168 atoms): 116 to 350 s each on 16 vCPUs (Intel Xeon)."]}